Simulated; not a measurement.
{"property": "wetting of a surface by a metal: the energies of its first pseudomorphic layers", "metal": "Cu", "substrate": "Mo(110)", "series": ["Whole layers on Mo(110), by the metal", "Whole layers of Cu, by the substrate"], "slab": "The slab was cut from the bulk crystal, and its lowest 2 atoms are held. Its cell has 8 atoms.", "method": "Plane-wave PAW DFT, with a dipole correction, a 17×15 k-mesh and 0.15 eV of Gaussian smearing, from which the energies are extrapolated to none. r²SCAN+rVV10 (cutoff 450 eV) chose the structures. PBEsol (420 eV), rev-vdW-DF2 (420 eV) and RPBE (420 eV) relaxed those again wherever they give a value, with no wider search. Each of these has its own lattice constant. In the DFT code each final energy had a search for lower electronic states with collinear spins, which doesn't try every magnetic order. There is no spin–orbit, zero-point or thermal term, and no vibrations were calculated. The free atom is in each method's lowest state, which needn't be the real atom's.", "search": "Each layer has one atom in the face's smallest cell. It was relaxed from each deep hollow of the best stack so far. Each method then relaxed the best again from a shifted start with no symmetry, while the other places may be saddles. The buried layer began as the first, with its atom and the substrate's top one swapped. The face's smallest cell allows nothing with a longer period, such as a slightly denser or looser layer, a dislocation, a ripple, or an alloy or antiferromagnetic order within a layer, any of which could lie lower. The clean face is unreconstructed too, which favours wetting where the real one reconstructs.", "definitions": "A layer's energy is the best stack's with it less the best without it, for each atom, over the unstrained bulk metal. If the first is negative, a whole layer is lower than large islands on this bare surface, so the metal wets it in equilibrium. If it's positive, this pseudomorphic layer alone doesn't wet.", "known_errors": "This method missed our own mark against measurements. In r²SCAN+rVV10 the first layer's sign gave the observed growth in 29 of 35 pairs, and wrongly said 'wets' in 1 and 'does not wet' in 5, while guessing that metals alone are wetted gets 29. Most of the latter misses are cobalt's. Real growth needn't be in equilibrium, and no nitride or carbide was among those pairs. On twelve of their own faces, metals' layers, which should be zero, were within 0.04 eV of it (about 1% of their cohesive energies). The smallest cell can hold a layer that isn't stable. Growing a stack layer by layer can miss a lower one. ", "layers'_energies_over_the_bulk_metal_eV": {"layer 1": {"r²SCAN+rVV10": -0.17, "PBEsol": -0.2, "rev-vdW-DF2": -0.25, "RPBE": -0.27}, "layer 2": {"r²SCAN+rVV10": 0.13, "PBEsol": 0.14, "rev-vdW-DF2": 0.1, "RPBE": 0.08}, "layer 3": {"r²SCAN+rVV10": 0.2, "PBEsol": 0.18, "rev-vdW-DF2": 0.15, "RPBE": 0.13}}, "agreement_on_the_sign": {"layer 1": "all 4 methods agree", "layer 2": "all 4 methods agree", "layer 3": "all 4 methods agree"}, "first_layer's_change_of_the_surface_energy_J_per_m2": {"r²SCAN+rVV10": -0.39, "PBEsol": -0.46, "rev-vdW-DF2": -0.57, "RPBE": -0.61}, "first_layer's_binding_against_free_atoms_eV": {"r²SCAN+rVV10": 4.31, "PBEsol": 4.27, "rev-vdW-DF2": 3.85, "RPBE": 3.31}, "first_layer_buried_under_the_substrate's_top_layer_over_lying_on_it_eV": {"r²SCAN+rVV10": 1.12, "PBEsol": 1.09, "rev-vdW-DF2": 1.11, "RPBE": 1.13}, "free_atom's_unpaired_electrons": {"r²SCAN+rVV10": 1.0, "PBEsol": 1.0, "rev-vdW-DF2": 1.0, "RPBE": 1.0}, "bulk_metal_cohesive_energy_eV": {"r²SCAN+rVV10": 4.14, "PBEsol": 4.08, "rev-vdW-DF2": 3.6, "RPBE": 3.04}, "in_r²SCAN+rVV10": {"surface_cell_ang": [[2.722, 0.0], [1.815, 2.566]], "bulk_metal": "fcc, with a = 3.561 Å", "principal_strains_of_the_layers_percent": {"against its own fcc (111)": [24.8, 1.9], "against bcc (110) at the same volume per atom": [11.2, 11.2]}, "clean_slab": {"work_function_eV": 4.72}, "with 1 layer": {"neighbours_beneath_from_the_first_layer_up": ["2 Mo at 2.55 Å, and straight above Mo at a depth of 4.19 Å"], "bader_charges_from_the_first_layer_up_e": [-0.18], "Hirshfeld_moments_from_the_first_layer_up_muB": [0.0], "top_layer's_d_band_centre_within_-10_to_8_eV_of_the_Fermi_level_eV": -2.51, "work_function_eV": 4.4, "atoms_ang": ["Mo 0.000 0.000 2.000", "Mo 0.907 1.283 4.223", "Mo 0.000 0.001 6.448", "Mo 0.908 1.285 8.673", "Mo 0.000 0.002 10.900", "Mo 0.908 1.286 13.124", "Mo 0.000 0.004 15.350", "Mo 0.908 1.287 17.533", "Cu 1.812 2.573 19.543"]}, "with 2 layers": {"neighbours_beneath_from_the_first_layer_up": ["2 Mo at 2.60 Å and 1 Mo at 2.99 Å, and straight above Mo at a depth of 4.26 Å", "2 Cu at 2.40 Å and 1 Cu at 2.53 Å"], "bader_charges_from_the_first_layer_up_e": [-0.14, -0.03], "Hirshfeld_moments_from_the_first_layer_up_muB": [0.0, 0.0], "top_layer's_d_band_centre_within_-10_to_8_eV_of_the_Fermi_level_eV": -2.26, "work_function_eV": 4.36, "atoms_ang": ["Mo 0.000 0.000 2.000", "Mo 0.907 1.283 4.223", "Mo 0.000 0.001 6.448", "Mo 0.908 1.286 8.674", "Mo 0.001 0.004 10.898", "Mo 0.909 1.288 13.125", "Mo 0.001 0.006 15.348", "Mo 0.907 1.290 17.538", "Cu 1.861 2.541 19.605", "Cu 3.101 3.589 21.373"]}, "with 3 layers": {"neighbours_beneath_from_the_first_layer_up": ["2 Mo at 2.59 Å and 1 Mo at 3.00 Å, and straight above Mo at a depth of 4.25 Å", "2 Cu at 2.45 Å and 1 Cu at 2.58 Å", "2 Cu at 2.40 Å and 1 Cu at 2.54 Å"], "top_layer's_other_places_over_this_one_eV": {"2 Cu at 2.39 Å and 1 Cu at 2.57 Å, and straight above Cu at a depth of 3.60 Å": 0.01}, "bader_charges_from_the_first_layer_up_e": [-0.16, 0.02, -0.02], "Hirshfeld_moments_from_the_first_layer_up_muB": [0.0, 0.0, 0.0], "top_layer's_d_band_centre_within_-10_to_8_eV_of_the_Fermi_level_eV": -2.22, "work_function_eV": 4.58, "atoms_ang": ["Mo 0.000 0.000 2.000", "Mo 0.907 1.283 4.223", "Mo 0.000 0.000 6.448", "Mo 0.907 1.283 8.673", "Mo 0.000 0.000 10.898", "Mo 0.907 1.284 13.122", "Mo -0.001 0.000 15.349", "Mo 0.907 1.283 17.537", "Cu 1.846 2.544 19.595", "Cu 3.089 3.590 21.426", "Cu 4.322 4.643 23.194"]}, "with the buried layer": {"top_atoms_ang": ["Mo 0.912 1.283 13.129", "Mo 0.008 -0.003 15.314", "Cu 0.866 1.316 17.381", "Mo 2.143 2.340 19.443"]}}, "run_times": ["r²SCAN+rVV10 relaxation of a bulk metal in the DFT code, 2 runs (1 atoms): 8 to 9 s each on 8 vCPUs (AMD EPYC).", "r²SCAN+rVV10 relaxation of a clean slab (8 atoms): 81 s on 16 vCPUs (AMD EPYC).", "r²SCAN+rVV10 relaxation of whole layers, with the search for lower states, in the DFT code, 9 runs (9 to 11 atoms): 168 to 249 s each on 8 vCPUs (AMD EPYC).", "r²SCAN+rVV10 relaxation of whole layers from a shifted start, with no symmetry, in the DFT code, 4 runs (9 to 11 atoms): 49 to 70 s each on 8 vCPUs (AMD EPYC).", "PBEsol relaxation of a bulk metal in the DFT code, 2 runs (1 atoms): 7 s each on 8 vCPUs (AMD EPYC).", "PBEsol relaxation of a clean slab (8 atoms): 17 s on 16 vCPUs (AMD EPYC).", "PBEsol relaxation of whole layers, with the search for lower states, in the DFT code, 4 runs (9 to 11 atoms): 83 to 128 s each on 8 vCPUs (AMD EPYC).", "PBEsol relaxation of whole layers from a shifted start, with no symmetry, in the DFT code, 4 runs (9 to 11 atoms): 42 to 73 s each on 8 vCPUs (AMD EPYC).", "rev-vdW-DF2 relaxation of a bulk metal in the DFT code, 2 runs (1 atoms): 7 to 8 s each on 8 vCPUs (AMD EPYC).", "rev-vdW-DF2 relaxation of a clean slab (8 atoms): 16 s on 16 vCPUs (AMD EPYC).", "rev-vdW-DF2 relaxation of whole layers, with the search for lower states, in the DFT code, 4 runs (9 to 11 atoms): 92 to 127 s each on 8 vCPUs (AMD EPYC).", "rev-vdW-DF2 relaxation of whole layers from a shifted start, with no symmetry, in the DFT code, 4 runs (9 to 11 atoms): 36 to 67 s each on 8 vCPUs (AMD EPYC).", "RPBE relaxation of a bulk metal in the DFT code, 2 runs (1 atoms): 6 to 7 s each on 8 vCPUs (AMD EPYC).", "RPBE relaxation of a clean slab (8 atoms): 15 s on 16 vCPUs (AMD EPYC).", "RPBE relaxation of whole layers, with the search for lower states, in the DFT code, 4 runs (9 to 11 atoms): 88 to 117 s each on 8 vCPUs (AMD EPYC).", "RPBE relaxation of whole layers from a shifted start, with no symmetry, in the DFT code, 4 runs (9 to 11 atoms): 36 to 102 s each on 8 vCPUs (AMD EPYC).", "r²SCAN+rVV10 single point of a clean slab, with the search for lower states, in the DFT code (8 atoms): 79 s on 16 vCPUs (AMD EPYC).", "r²SCAN+rVV10 states of a free atom in the DFT code (1 atoms): 31 s on 8 vCPUs (AMD EPYC).", "PBEsol single point of a clean slab, with the search for lower states, in the DFT code (8 atoms): 32 s on 16 vCPUs (AMD EPYC).", "PBEsol states of a free atom in the DFT code (1 atoms): 11 s on 8 vCPUs (AMD EPYC).", "rev-vdW-DF2 single point of a clean slab, with the search for lower states, in the DFT code (8 atoms): 39 s on 16 vCPUs (AMD EPYC).", "rev-vdW-DF2 states of a free atom in the DFT code (1 atoms): 23 s on 8 vCPUs (AMD EPYC).", "RPBE single point of a clean slab, with the search for lower states, in the DFT code (8 atoms): 37 s on 16 vCPUs (AMD EPYC).", "RPBE states of a free atom in the DFT code (1 atoms): 11 s on 8 vCPUs (AMD EPYC)."]}